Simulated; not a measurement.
{"property": "nucleation of a metal on a surface: a small cluster, flat against heaped", "metal": "Rh", "atoms": 4, "substrate": "fluorinated α-Al₂O₃(0001), with 15.3 bridging F per nm²", "series": ["Rh clusters on fluorinated α-Al₂O₃(0001), with 15.3 bridging F per nm², by the number of atoms", "Clusters of 4 atoms on fluorinated α-Al₂O₃(0001), with 15.3 bridging F per nm², by the metal", "Clusters of 4 Rh atoms, by the substrate"], "slab": "The slab was cut from the bulk crystal, with 4 Al–O₃–Al layers, of which the lowest is held. Each outer Al and its three O were replaced by three F. Its back has the same ending, which is held too. Its cell has 126 atoms.", "method": "Plane-wave PAW DFT, with a dipole correction, a 2×2 k-mesh and 0.03 eV of Gaussian smearing, from which the energies are extrapolated to none. r²SCAN+rVV10 (cutoff 570 eV) chose the structures. PBEsol (510 eV) and rev-vdW-DF2 (510 eV) relaxed those again wherever they give a value, with no wider search. All are on r²SCAN+rVV10's lattice. HSE06+D3(BJ) (510 eV) gives single points on r²SCAN+rVV10's structures. In the DFT code each final energy had a search for lower electronic states with collinear spins, which doesn't try every magnetic order. There is no spin–orbit, zero-point or thermal term, and no vibrations were calculated. The free atom is in each method's lowest state, which needn't be the real atom's.", "search": "The learned potentials PET-MAD-S v1.6.0 and PET-OMat-S v1.0.0 (with D3) and a third one relaxed 470 random, grown and altered starts, and any that split or came within 4.3 Å of its periodic image was dropped. r²SCAN+rVV10 at 450 eV on a 1×1 k-mesh shifted off Γ began to relax 17 of their low structures, and went on with 8, of which 4 had the full settings. A potential also chose some of the relaxations' steps, but every structure here ends on DFT's own forces (at most 0.06 eV/Å, or 0.08 in the other relaxed methods).", "definitions": "A cluster is heaped if an atom sits on top of others, or stands over 1.2 Å above one and clearly further from the slab, so an upright one counts. Any other is called flat, and can be tilted, puckered or even three-dimensional. Either may be a saddle. One under which a bond of the slab has parted counts apart, as reacted. Reactions, alloying and defects weren't searched for. But for their difference, the energies are of the lower of flat and heaped, and a positive binding is a gain.", "known_errors": "This method missed our own marks against measurements. In r²SCAN+rVV10, dimers' binding on metals had a median error of 47% (0.09 eV; always guessing the measured median gives 34%), too strong in 6 of 14, with the right sign in 10 of 11 changes over 0.1 eV. Lone atoms' binding, nearly all on metals, had a median error of 26% (0.53 eV; always guessing the measured median gives 15%), too strong in 21 of 26, with the right sign in 48 of 62 changes over 0.1 eV. Whether the flat cluster of six is the lower gave the observed wetting in 50 of 59 pairs, and wrongly said 'wets' in 9 and 'does not wet' in 0, while guessing that metals alone are wetted gets 50. No nitride, silica or passivated face was among these. A search of twice the effort from another seed, on 25 random pairs of this sort, ended over 0.1 eV lower for 8 of 129 structures and as much higher for 1 (by at most 1.2 eV, or 11% of that one's binding against free atoms). It found 6 forms that the first hadn't, and missed 3. With a denser mesh (and a metal one layer thicker) or a wider sheet, the binding per atom of 12 clusters of four against free atoms moved by at most 0.09 eV (2%). Heaped less flat moved by at most 0.11 eV (10% of its mean size), but for one case whose new search missed the lowest heap, by 2.0 eV.", "energies_eV": {"heaped less flat, for the whole cluster (positive if flat is lower)": {"r²SCAN+rVV10": -0.48, "PBEsol": -0.04, "rev-vdW-DF2": 0.02, "HSE06+D3(BJ)": -0.48}, "binding per atom, against lone adatoms": {"r²SCAN+rVV10": 2.29, "PBEsol": 3.1, "rev-vdW-DF2": 2.7, "HSE06+D3(BJ)": 1.67}, "binding of the last atom, against a lone adatom": {"r²SCAN+rVV10": 3.6, "PBEsol": 4.42, "rev-vdW-DF2": 3.9}, "energy per atom over the bulk metal": {"r²SCAN+rVV10": 3.31, "PBEsol": 3.56, "rev-vdW-DF2": 3.28}, "binding per atom, against free atoms": {"r²SCAN+rVV10": 2.48, "PBEsol": 3.11, "rev-vdW-DF2": 2.83, "HSE06+D3(BJ)": 2.02}, "binding against two clusters, of 2 and 2 atoms": {"r²SCAN+rVV10": 4.18, "PBEsol": 4.53, "rev-vdW-DF2": 3.99, "HSE06+D3(BJ)": 3.61}}, "agreement_on_the_sign": {"heaped less flat, for the whole cluster (positive if flat is lower)": "too close to tell, as a value is within 0.05 eV of zero", "binding per atom, against lone adatoms": "all 4 methods agree"}, "structures_in_r²SCAN+rVV10": {"surface_cell_ang": [[12.58, 0.0], [-6.29, 10.89]], "flat": {"shape": "planar", "raised_atoms": 0, "distances_between_neighbours_ang": [2.3, 2.31, 2.31, 2.33, 3.24, 3.29], "each_atom's_nearest_in_the_slab_ang": ["F 3.70", "F 3.45", "F 3.24", "F 3.02, F 3.33, F 3.43"], "heights_over_the_clean_slab's_highest_atom_but_H_ang": [3.36, 3.26, 2.93, 2.78], "largest_move_of_a_slab_atom_but_H_ang": 0.05, "bader_charge_e": 0.1, "atoms'_Hirshfeld_moments_muB": [1.1, 0.9, 0.9, 1.1], "moment_of_the_cell_muB": 4.0, "highest_filled_and_lowest_empty_level_on_the_mesh_from_the_vacuum_eV": [-4.04, -3.41], "binding_within_the_cluster_lifted_off_and_frozen_eV": 8.94, "binding_of_that_frozen_cluster_to_the_slab_eV": 0.5, "distance_to_its_periodic_image_ang": 9.4, "atoms_from_its_middle_ang": ["Rh 1.47 0.68 0.28", "Rh -0.69 1.46 0.18", "Rh 0.70 -1.45 -0.16", "Rh -1.48 -0.68 -0.30"], "nearest_slab_atoms_ang": ["F -2.45 -0.03 -3.08", "F 2.06 -1.60 -3.09", "F -0.51 -2.42 -3.09", "F 0.06 0.24 -3.12", "F -1.42 2.26 -3.10"]}, "heaped": {"shape": "three-dimensional", "raised_atoms": 2, "distances_between_neighbours_ang": [2.42, 2.42, 2.42, 2.42, 2.64, 2.67], "each_atom's_nearest_in_the_slab_ang": ["F 4.51", "F 2.69", "F 3.88", "F 2.61"], "heights_over_the_clean_slab's_highest_atom_but_H_ang": [4.33, 2.58, 3.84, 2.59], "largest_move_of_a_slab_atom_but_H_ang": 0.05, "bader_charge_e": 0.07, "atoms'_Hirshfeld_moments_muB": [1.5, 1.5, 1.5, 1.5], "moment_of_the_cell_muB": 6.0, "highest_filled_and_lowest_empty_level_on_the_mesh_from_the_vacuum_eV": [-3.67, -3.06], "binding_within_the_cluster_lifted_off_and_frozen_eV": 9.38, "binding_of_that_frozen_cluster_to_the_slab_eV": 0.54, "distance_to_its_periodic_image_ang": 9.9, "atoms_from_its_middle_ang": ["Rh -1.06 0.46 1.00", "Rh 0.40 1.28 -0.75", "Rh 1.32 -0.57 0.50", "Rh -0.66 -1.17 -0.74"], "nearest_slab_atoms_ang": ["F -0.87 -1.31 -3.34", "F -0.27 1.36 -3.36"]}}, "states_in_HSE06+D3(BJ)": {"flat": {"moment_of_the_cell_muB": 6.0, "highest_filled_and_lowest_empty_level_on_the_mesh_from_the_vacuum_eV": [-4.42, -3.11]}, "heaped": {"moment_of_the_cell_muB": 6.0, "highest_filled_and_lowest_empty_level_on_the_mesh_from_the_vacuum_eV": [-4.2, -2.47]}, "clean slab": {"band_edges_from_the_vacuum_on_a_3x3_mesh_through_Gamma_eV": [-10.19, -1.5]}, "D3's_part_of_heaped_less_flat_which_can_jump_with_coordination_eV": 0.22}, "lone_adatom": {"binding_against_the_free_atom_eV": {"r²SCAN+rVV10": 0.19, "PBEsol": 0.02, "rev-vdW-DF2": 0.13, "HSE06+D3(BJ)": 0.35}, "in_r²SCAN+rVV10": {"each_atom's_nearest_in_the_slab_ang": ["F 3.00, F 3.01, F 3.05"], "heights_over_the_clean_slab's_highest_atom_but_H_ang": [2.44], "largest_move_of_a_slab_atom_but_H_ang": 0.01, "bader_charge_e": 0.06, "atoms'_Hirshfeld_moments_muB": [2.9], "moment_of_the_cell_muB": 3.0, "highest_filled_and_lowest_empty_level_on_the_mesh_from_the_vacuum_eV": [-4.72, -3.37]}}, "free_atom's_unpaired_electrons": {"r²SCAN+rVV10": 3.0, "PBEsol": 3.0, "rev-vdW-DF2": 3.0, "HSE06+D3(BJ)": 3.0}, "bulk_metal_cohesive_energy_eV": {"r²SCAN+rVV10": 5.79, "PBEsol": 6.67, "rev-vdW-DF2": 6.11}, "clean_slab_in_r²SCAN+rVV10": {"band_edges_from_the_vacuum_on_a_3x3_mesh_through_Gamma_eV": [-9.32, -1.61]}, "other_runs": "Those of the lone adatom, the clean slab and the other references are in this pair's record of two atoms, and each smaller cluster's in its own.", "run_times": ["relaxations with a learned potential, and not DFT, 5 runs (130 atoms): 1 to 22 s each on one shared H100.", "search for a cluster's structures on the learned potential PET-MAD-S v1.6.0 (130 atoms): 1,199 s on 8 vCPUs (AMD EPYC).", "search for a cluster's structures on the learned potential PET-OMat-S v1.0.0 (130 atoms): 619 s on 8 vCPUs (Intel Xeon).", "r²SCAN+rVV10 points of a first look at a cluster, in the DFT code, 6 runs (130 atoms): 338 to 1,067 s each on 8 vCPUs (AMD EPYC, AMD EPYC 9755).", "r²SCAN+rVV10 points of a first look at a cluster (first steps chosen on PET-OMat-S v1.0.0, corrected to them), in the DFT code, 6 runs (130 atoms): 268 to 694 s each on 8 vCPUs (AMD EPYC, AMD EPYC 9755).", "r²SCAN+rVV10 points of a first look at a cluster (first steps chosen on PET-MAD-S v1.6.0, corrected to them), in the DFT code, 5 runs (130 atoms): 608 to 713 s each on 8 vCPUs (AMD EPYC 9755, Intel Xeon).", "r²SCAN+rVV10 points that relax a cluster (first steps chosen on PET-MAD-S v1.6.0, corrected to them), in the DFT code (130 atoms): 850 s on 8 vCPUs (Intel Xeon).", "r²SCAN+rVV10 points that relax a cluster, in the DFT code, 3 runs (130 atoms): 355 to 533 s each on 8 vCPUs (AMD EPYC 9755).", "r²SCAN+rVV10 points that relax a cluster (first steps chosen on PET-OMat-S v1.0.0, corrected to them), in the DFT code, 4 runs (130 atoms): 471 to 841 s each on 8 vCPUs (AMD EPYC 9755).", "r²SCAN+rVV10 points that relax a cluster, with the search for lower states, in the DFT code, 2 runs (130 atoms): 1,597 to 2,405 s each on 16 vCPUs (AMD EPYC).", "r²SCAN+rVV10 points that relax a cluster, with the search for lower states (first steps chosen on PET-OMat-S v1.0.0, corrected to them), in the DFT code, 2 runs (130 atoms): 1,709 to 3,467 s each on 16 vCPUs (AMD EPYC, Intel Xeon).", "PBEsol points that relax a cluster, with the search for lower states, in the DFT code (130 atoms): 2,870 s on 16 vCPUs (Intel Xeon).", "rev-vdW-DF2 points that relax a cluster, with the search for lower states, in the DFT code (130 atoms): 843 s on 16 vCPUs (Intel Xeon 6975P-C).", "HSE06+D3(BJ) single point of a cluster on its slab, with the search for lower states, in the DFT code, 2 runs (130 atoms): 268 to 441 s each on one H100.", "r²SCAN+rVV10 single points of a cluster lifted off its slab, with the search for lower states, in the DFT code, 2 runs (4 atoms): 173 to 612 s each on 8 vCPUs (AMD EPYC).", "PBEsol points that relax a cluster, with the search for lower states (first steps chosen on PET-OMat-S v1.0.0, corrected to them), in the DFT code (130 atoms): 1,874 s on 16 vCPUs (Intel Xeon).", "rev-vdW-DF2 points that relax a cluster, with the search for lower states (first steps chosen on PET-OMat-S v1.0.0, corrected to them), in the DFT code (130 atoms): 746 s on 16 vCPUs (AMD EPYC)."]}